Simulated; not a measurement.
{"formula": "ScZrCd6", "space_group": "P-6m2", "property": "plasma frequency and Fermi velocity", "method": {"name": "r²SCAN", "program": "The DFT code and BoltzTraP2 26.3.1", "known_error": "In our tests on 28 metals, its plasma frequencies missed the measured ones by 13% in the median and were mostly too high, most of all in the magnets Fe and FeSn, at 1.7 and 2.6 times the measured."}, "notes": ["BoltzTraP2 interpolated the bands from 218 irreducible k-points. The sums over the Fermi surface are at 300 K, without spin–orbit coupling. The plasma frequency is Drude's, unscreened. All electrons are taken to have one mean free path λ, which isn't calculated. Correlations that make electrons heavier are left out."], "values": {"plasma_frequency_eV": 3.61, "rms_fermi_velocity_1e5_m_per_s": 5.2, "resistivity_times_mean_free_path_1e-16_ohm_m2": 21.3, "lowest_plasma_frequency_eV": 3.47, "highest_plasma_frequency_eV": 3.67, "resistivity_times_mean_free_path_along_best_axis_1e-16_ohm_m2": 20.2, "resistivity_times_mean_free_path_along_worst_axis_1e-16_ohm_m2": 21.9}, "structure": {"cell": {"a": 6.314, "c": 4.858}, "sites": [["Sc", "1a", 0, 0, 0], ["Zr", "1d", "1/3", "2/3", 0.5], ["Cd", "3j", 0.5006, 0.4994, 0], ["Cd", "3k", 0.8334, 0.1666, 0.5]], "relaxed_in": "r²SCAN", "starting_structure": "a guess, made by putting other elements into another crystal's structure, and relaxing or resizing it with learned potentials"}, "ground_state": {"method": "r²SCAN", "program": "dft", "energy_above_hull_meV_per_atom": 3, "magnetic_order": "none"}, "notes_on_the_results": {"notes": ["The plasma frequency is 3.67 eV in the ab plane and 3.47 along c, with a root mean square of 3.61. On their own k-mesh, these sums have 0.39 states per eV and atom at the Fermi level.", "The resistivity times λ is 21.9 × 10⁻¹⁶ Ω m² in the ab plane and 20.2 along c, with a harmonic mean of 21.3.", "The remaining notes are on the crystal's structure and ground state.", "The crystal's relaxation began in space group Amm2 with 8 atoms in the primitive cell, and ended within 0.03 Å of the higher symmetry of space group P-6m2."]}, "run_times": {"this_property": ["r²SCAN single point with band energies (8 atoms, 280 k-points, bands at 80 k-points): 15 s on 4 vCPUs (AMD EPYC).", "r²SCAN single point with band energies, 2 runs (8 atoms, 280 k-points): 17 s (bands at 218 k-points) and 28 s (bands at 320 k-points) on 16 vCPUs (Intel Xeon).", "BoltzTraP2, band interpolation and Boltzmann transport, 2 runs (8 atoms, 5 bands): 6 s (80 irreducible k-points) and 6 s (218 irreducible k-points) on 4 vCPUs (AMD EPYC).", "Together these used 14 vCPU-minutes."]}}